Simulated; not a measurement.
{"series": "Ordered monolayers: R–COOH → RCOO* + ½ H₂; bare Pd(111); 3.81 molecules per nm²", "what_changes": "the tail", "about": "These values are gathered from the members' own records, and the series may have further members that aren't given here. A pair of members is compared in the methods that have both. The methods disagree on it if two put it in opposite orders, each by more than any stated margin, and it's otherwise too close to tell if one is within that margin. Signs are counted likewise. A percentage is null where the mean size is within the margin. Agreement between methods doesn't show that they're right.", "quantities": [{"quantity": "the energy of the equation, per molecule, in eV", "methods_and_checks": ["Plane-wave PAW DFT in VASP 6.6.1, at 0 K with no vibrations. rev-vdW-DF2 relaxed the structures, and r²SCAN+rVV10, optB88-vdW and BEEF-vdW are single points on those. These calculations missed our marks against measured monolayers, as their changes of work function are off by 69 to 87%, mostly too negative, and their energies are unchecked. A second, harder search of 55 random layers found a packing over 0.1 eV lower for 3 of them, by up to 0.3 eV (16%). It moved their changes of work function, which depend strongly on the packing, by about 0.14 eV (12%) on average, and by up to 1.6 eV."], "members": [{"member": "R = butyl", "rev-vdW-DF2": -0.62, "r²SCAN+rVV10": -0.8, "optB88-vdW": -0.85, "BEEF-vdW": -0.13}, {"member": "R = phenyl", "rev-vdW-DF2": -0.61, "r²SCAN+rVV10": -0.79, "optB88-vdW": -0.8, "BEEF-vdW": -0.26}, {"member": "R = octyl", "rev-vdW-DF2": -0.94, "r²SCAN+rVV10": -1.09, "optB88-vdW": -1.29, "BEEF-vdW": -0.5}, {"member": "R = 1H,1H,2H,2H-perfluorodecyl", "rev-vdW-DF2": -0.84, "r²SCAN+rVV10": -1.32, "optB88-vdW": -1.48, "BEEF-vdW": -0.63}, {"member": "R = dodecyl", "rev-vdW-DF2": -1.23, "r²SCAN+rVV10": -1.4, "optB88-vdW": -1.72, "BEEF-vdW": -0.76}, {"member": "R = octadecyl", "rev-vdW-DF2": -1.78, "r²SCAN+rVV10": -1.93, "optB88-vdW": -2.48, "BEEF-vdW": -1.22}], "agreement": {"margin": 0.1, "all methods": {"on_each_member's_sign": {"agree": 6, "disagree": 0}, "on_each_pair's_order": {"agree": 12, "disagree": 0, "too_close_to_tell": 3}}, "r²SCAN+rVV10 against rev-vdW-DF2": {"on_each_member's_sign": {"agree": 6, "disagree": 0}, "on_each_pair's_order": {"agree": 12, "disagree": 0, "too_close_to_tell": 3}, "mean_difference": -0.218, "mean_absolute_difference_as_percent_of_the_mean_size": 21.8, "mean_absolute_difference_in_changes_between_members_as_percent_of_their_mean_size": 22.5}, "optB88-vdW against rev-vdW-DF2": {"on_each_member's_sign": {"agree": 6, "disagree": 0}, "on_each_pair's_order": {"agree": 13, "disagree": 0, "too_close_to_tell": 2}, "mean_difference": -0.433, "mean_absolute_difference_as_percent_of_the_mean_size": 43.2, "mean_absolute_difference_in_changes_between_members_as_percent_of_their_mean_size": 50.4}, "BEEF-vdW against rev-vdW-DF2": {"on_each_member's_sign": {"agree": 6, "disagree": 0}, "on_each_pair's_order": {"agree": 13, "disagree": 0, "too_close_to_tell": 2}, "mean_difference": 0.42, "mean_absolute_difference_as_percent_of_the_mean_size": 41.9, "mean_absolute_difference_in_changes_between_members_as_percent_of_their_mean_size": 28.3}}}, {"quantity": "the change of work function, in eV", "methods_and_checks": ["Plane-wave PAW DFT in VASP 6.6.1, at 0 K with no vibrations. rev-vdW-DF2 relaxed the structures, and r²SCAN+rVV10, optB88-vdW and BEEF-vdW are single points on those. These calculations missed our marks against measured monolayers, as their changes of work function are off by 69 to 87%, mostly too negative, and their energies are unchecked. A second, harder search of 55 random layers found a packing over 0.1 eV lower for 3 of them, by up to 0.3 eV (16%). It moved their changes of work function, which depend strongly on the packing, by about 0.14 eV (12%) on average, and by up to 1.6 eV."], "members": [{"member": "R = butyl", "rev-vdW-DF2": -0.95, "r²SCAN+rVV10": -0.87, "optB88-vdW": -0.92, "BEEF-vdW": -0.76}, {"member": "R = phenyl", "rev-vdW-DF2": -1.43, "r²SCAN+rVV10": -1.36, "optB88-vdW": -1.39, "BEEF-vdW": -1.23}, {"member": "R = octyl", "rev-vdW-DF2": -1.21, "r²SCAN+rVV10": -1.13, "optB88-vdW": -1.18, "BEEF-vdW": -1.0}, {"member": "R = 1H,1H,2H,2H-perfluorodecyl", "rev-vdW-DF2": 0.8, "r²SCAN+rVV10": 0.9, "optB88-vdW": 0.85, "BEEF-vdW": 1.06}, {"member": "R = dodecyl", "rev-vdW-DF2": -1.03, "r²SCAN+rVV10": -0.94, "optB88-vdW": -0.99, "BEEF-vdW": -0.82}, {"member": "R = octadecyl", "rev-vdW-DF2": -1.09, "r²SCAN+rVV10": -1.0, "optB88-vdW": -1.06, "BEEF-vdW": -0.87}], "agreement": {"margin": 0.3, "all methods": {"on_each_member's_sign": {"agree": 6, "disagree": 0}, "on_each_pair's_order": {"agree": 8, "disagree": 0, "too_close_to_tell": 7}}, "r²SCAN+rVV10 against rev-vdW-DF2": {"on_each_member's_sign": {"agree": 6, "disagree": 0}, "on_each_pair's_order": {"agree": 8, "disagree": 0, "too_close_to_tell": 7}, "mean_difference": 0.085, "mean_absolute_difference_as_percent_of_the_mean_size": 7.8, "mean_absolute_difference_in_changes_between_members_as_percent_of_their_mean_size": 1.6}, "optB88-vdW against rev-vdW-DF2": {"on_each_member's_sign": {"agree": 6, "disagree": 0}, "on_each_pair's_order": {"agree": 8, "disagree": 0, "too_close_to_tell": 7}, "mean_difference": 0.0367, "mean_absolute_difference_as_percent_of_the_mean_size": 3.4, "mean_absolute_difference_in_changes_between_members_as_percent_of_their_mean_size": 1.2}, "BEEF-vdW against rev-vdW-DF2": {"on_each_member's_sign": {"agree": 6, "disagree": 0}, "on_each_pair's_order": {"agree": 8, "disagree": 0, "too_close_to_tell": 7}, "mean_difference": 0.215, "mean_absolute_difference_as_percent_of_the_mean_size": 19.8, "mean_absolute_difference_in_changes_between_members_as_percent_of_their_mean_size": 3.4}}}]}